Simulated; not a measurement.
{"material": "NiB", "structure_type": "space group Cmcm", "space_group": "Cmcm (63)", "method": "Plane-wave PAW DFT, on a perfect, fully ordered crystal. r²SCAN, PBEsol and RPBE each relaxed it at 0 K within its space group, and searched its primitive cell for a lower electronic or magnetic state. Each keeps its own lattice. The main method is r²SCAN, whose lattice and moments any further method takes, with no such search. Spin–orbit coupling is left out unless it's named. The values are thermal means at 295 K over the interpolated bands' Fermi surface, of both spins. ρλ is the resistivity times the mean free path if every state has the same path, and at equal specularity and reflection a lower one usually means that walls and grain boundaries cost less. Its mean is that of the mean conductivity. The ballistic conductance is per area of the named plane. Sheets are counted in the double-zone scheme where the space group sticks bands together. A separate HSE06 run did search for a lower state, and the doubts give its result. These values have no lab check of their own.", "conventional_cell_by_method": {"r²SCAN": {"a_A": 2.9183, "b_A": 7.3053, "c_A": 2.9629}, "PBEsol": {"a_A": 2.892, "b_A": 7.304, "c_A": 2.9688}, "RPBE": {"a_A": 2.974, "b_A": 7.411, "c_A": 3.0002}}, "primitive_cell_in_r²SCAN": {"vectors_A": [[1.4592, -3.6526, 0.0], [1.4592, 3.6526, 0.0], [0.0, 0.0, 2.9629]], "fractional_sites": [["Ni", 0.8533, 0.1467, 0.25], ["Ni", 0.1467, 0.8533, 0.75], ["B", 0.568, 0.432, 0.25], ["B", 0.432, 0.568, 0.75]]}, "by_method": {"r²SCAN": {"rho_lambda_1e-16_ohm_m2": {"along a": 14.4, "along b": 10.8, "along c": 8.69, "mean": 10.8}, "ballistic_conductance_1e15_S_m2": {"(001)": 0.847, "(100)": 0.583, "(010)": 0.704, "(110)": 0.604, "(101)": 0.679, "(011)": 0.796, "(111)": 0.677, "mean over all planes": 0.692}, "area_of_both_spins_per_A2": 28.2, "mean_speed_1e5_m_s": 5.76, "states_per_eV_and_atom": 0.258}, "PBEsol": {"rho_lambda_1e-16_ohm_m2": {"along a": 14.6, "along b": 10.9, "along c": 8.5, "mean": 10.8}, "ballistic_conductance_1e15_S_m2": {"(001)": 0.859, "(100)": 0.581, "(010)": 0.706, "(110)": 0.6, "(101)": 0.684, "(011)": 0.807, "(111)": 0.681, "mean over all planes": 0.695}, "area_of_both_spins_per_A2": 28.3, "mean_speed_1e5_m_s": 5.44, "states_per_eV_and_atom": 0.272}, "RPBE": {"rho_lambda_1e-16_ohm_m2": {"along a": 14.9, "along b": 11.2, "along c": 9.15, "mean": 11.3}, "ballistic_conductance_1e15_S_m2": {"(001)": 0.808, "(100)": 0.562, "(010)": 0.678, "(110)": 0.581, "(101)": 0.651, "(011)": 0.76, "(111)": 0.649, "mean over all planes": 0.664}, "area_of_both_spins_per_A2": 27.1, "mean_speed_1e5_m_s": 5.16, "states_per_eV_and_atom": 0.294}, "r²SCAN with spin–orbit coupling": {"rho_lambda_1e-16_ohm_m2": {"along a": 14.5, "along b": 10.8, "along c": 8.93, "mean": 11.0}, "ballistic_conductance_1e15_S_m2": {"(001)": 0.826, "(100)": 0.578, "(010)": 0.701, "(110)": 0.598, "(101)": 0.667, "(011)": 0.78, "(111)": 0.667, "mean over all planes": 0.684}, "area_of_both_spins_per_A2": 27.9, "mean_speed_1e5_m_s": 5.7, "states_per_eV_and_atom": 0.258}, "LAK": {"rho_lambda_1e-16_ohm_m2": {"along a": 14.3, "along b": 11.1, "along c": 8.78, "mean": 10.9}, "ballistic_conductance_1e15_S_m2": {"(001)": 0.839, "(100)": 0.585, "(010)": 0.693, "(110)": 0.602, "(101)": 0.674, "(011)": 0.788, "(111)": 0.671, "mean over all planes": 0.686}, "area_of_both_spins_per_A2": 27.9, "mean_speed_1e5_m_s": 5.81, "states_per_eV_and_atom": 0.253}, "TASK": {"rho_lambda_1e-16_ohm_m2": {"along a": 14.0, "along b": 10.5, "along c": 8.59, "mean": 10.6}, "ballistic_conductance_1e15_S_m2": {"(001)": 0.859, "(100)": 0.596, "(010)": 0.724, "(110)": 0.619, "(101)": 0.694, "(011)": 0.809, "(111)": 0.692, "mean over all planes": 0.708}, "area_of_both_spins_per_A2": 28.8, "mean_speed_1e5_m_s": 6.07, "states_per_eV_and_atom": 0.251}, "HSE06": {"rho_lambda_1e-16_ohm_m2": {"along a": 13.4, "along b": 11.3, "along c": 8.74, "mean": 10.8}, "ballistic_conductance_1e15_S_m2": {"(001)": 0.845, "(100)": 0.613, "(010)": 0.687, "(110)": 0.623, "(101)": 0.687, "(011)": 0.793, "(111)": 0.684, "mean over all planes": 0.694}, "area_of_both_spins_per_A2": 28.3, "mean_speed_1e5_m_s": 7.87, "states_per_eV_and_atom": 0.187}}, "mean_rho_lambda": {"range_across_methods_as_percent_of_their_mean": 6.3, "over_copper's_in_the_same_functional": {"r²SCAN": 1.65, "PBEsol": 1.65, "RPBE": 1.63, "r²SCAN with spin–orbit coupling": 1.67, "LAK": 1.66, "TASK": 1.61, "HSE06": 1.64}}, "sheets_in_r²SCAN_at_0_K_with_at_least_1_percent_of_the_area": [{"copies": 2, "form": "open", "percent_of_the_area": 83.0, "mean_speed_1e5_m_s": 5.81}, {"copies": 1, "form": "open", "percent_of_the_area": 17.0, "mean_speed_1e5_m_s": 5.42}], "percent_of_the_projected_states_within_0.1_eV_of_the_Fermi_level_in_r²SCAN": {"Ni s": 1, "Ni p": 2, "Ni d": 63, "B s": 4, "B p": 30}, "notes_on_the_results": {"doubts": ["In HSE06 the program warned of a possible lower state, with a gap or unpaired spins, though true metals can get that warning too. A search of the primitive cell found none."]}, "run_times": ["r²SCAN relaxation of the crystal, with a search for lower electronic states, in the DFT code (4 atoms): 74 s on 32 vCPUs (AMD EPYC).", "PBEsol relaxation of the crystal, with a search for lower electronic states, in the DFT code (4 atoms): 50 s on 32 vCPUs (AMD EPYC).", "RPBE relaxation of the crystal, with a search for lower electronic states, in the DFT code (4 atoms): 69 s on 32 vCPUs (Intel Xeon).", "r²SCAN Fermi surface, in the DFT code (4 atoms): 15 s on 16 vCPUs (AMD EPYC).", "PBEsol Fermi surface, in the DFT code (4 atoms): 13 s on 16 vCPUs (Intel Xeon).", "RPBE Fermi surface, in the DFT code (4 atoms): 18 s on 16 vCPUs (Intel Xeon).", "r²SCAN with spin–orbit coupling Fermi surface, in the DFT code (4 atoms): 51 s on 16 vCPUs (Intel Xeon 6975P-C).", "LAK Fermi surface, in the DFT code (4 atoms): 26 s on 16 vCPUs (Intel Xeon).", "TASK Fermi surface, in the DFT code (4 atoms): 23 s on 16 vCPUs (AMD EPYC 9755).", "HSE06 Fermi surface, in the DFT code (4 atoms): 26 s on 16 vCPUs (AMD EPYC).", "HSE06 Fermi surface after a search for lower electronic states, in the DFT code (4 atoms): 125 s on 16 vCPUs (AMD EPYC)."]}